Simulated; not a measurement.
{"subject": "Diffusion of the Co vacancy along the coincidence interface of B20 CoSi(001) with Ta-terminated WC-type TaN(0001)", "series": ["Vacancies, alone or with a guest, diffusing along the coincidence interface of B20 CoSi(001) with Ta-terminated WC-type TaN(0001), in which the moving element changes", "Diffusion of the Co vacancy along interfaces of CoSi (B20), in which the liner or cap changes"], "method": "Plane-wave PAW r²SCAN, at a cutoff of 510 eV, with no spin–orbit coupling, zero-point energy, tunnelling or entropy. The periodic cell has 307 sites and one defect, 8.8 Å from its images. Its size is fixed, as are the atoms at its second interface, 11.5 Å away through the CoSi and 11.0 Å on the other side. The perfect crystal's cell has 128 sites, and meshes that are about as dense. A learned potential proposed the defect's forms and the hops between them, some of several atoms at once, from 4.5 Å into the CoSi, where heights are negative, to 1.0 Å beyond the interface. An optimiser of ours then relaxed on r²SCAN's forces the forms that might be lowest, and the forms and saddles of the lowest routes, aiming at 0.03 eV/Å, on 3 k-points and with a Gaussian smearing of 0.25 eV. Those runs had no spin. Each relaxed hop was traced from end to end, in steps that move no atom by more than about 1 Å, so a short one may have no points but its ends and its top. No frequencies were calculated. Each energy is a single point on 18 k-points, with a search for lower electronic states, extrapolated from a smearing of 0.15 eV. There the program solves a few k-points and interpolates to the rest, and the search's trials take a coarser mesh. The other methods are such single points on r²SCAN's deciding structures, on 18 k-points, scaled to their own volume of CoSi: PBEsol (480 eV, lengths × 1.0007) and RPBE (480 eV, lengths × 1.0174). Lengths, charges and moments are r²SCAN's. A route is a chain of hops that carries the defect on without end, at least partly along the named direction, and its migration barrier is its highest point over that defect's lowest form. Either element could hop into the vacancy, making antisites near it (up to three in the search's starts), so the defect is any such group that lacks one Co atom, and it travels whole. Routes that need a second vacancy are left out. The clean interface has the crystal's composition, and a strongly bound defect may mean that a real one doesn't. Each migration barrier counts from the lowest state in its own cell, so where the interface binds the mover it can have a higher one than the crystal and still carry more.", "known_errors": "In random cases without a gap, a second search, twice as hard and on another potential, changed the easiest direction's value by 0.03 eV on average (2% of the mean value), and by over 0.1 eV in 4 of 32, and the other direction's by 0.02 eV on average (1% of the mean value), and by over 0.1 eV in 3 of 32. In tests, mostly of metals' grain boundaries, a new search in a cell of about twice the area changed the easiest direction's value by 0.15 eV on average (8% of the mean value), and by over 0.1 eV in 7 of 12, and the other direction's by 0.13 eV on average (6% of the mean value), and by over 0.1 eV in 3 of 11. One ordered boundary or interface at 0 K isn't a real one, which is more disordered and has many routes. ", "lab_check": "This sort missed its lab check, of activation energies along wires' interfaces. Differences between liners or caps were off by 0.39 eV, or 128% of their measured size. Real liners and caps are often amorphous, and ours are crystals.", "clean_interface": {"method": "r²SCAN", "surface_cells_of_wire_and_partner": [8, 21], "angle_between_their_shortest_lattice_vectors_deg": 0.0, "wire_strain_percent": 0, "partner_principal_strains_percent": [-0.5, -1.5], "wire_thickness_A": 11.5, "partner_thickness_A": 10.9, "wire_atoms_in_a_full_layer": 32, "wire_atoms_added_at_the_interface": 0, "wires_outer_layers": [{"atoms": 32, "spacing_from_the_partners_first_layer_A": 2.45}], "pairs_across_the_interface": {"Co-N": {"shortest_A": 3.55}, "Co-Ta": {"shortest_A": 2.39, "within_3.55_A": {"pairs_per_nm2": 27.3, "mean_A": 2.94}}, "Si-N": {"shortest_A": 3.57}, "Si-Ta": {"shortest_A": 2.43, "within_3.37_A": {"pairs_per_nm2": 27.3, "mean_A": 2.88}}}, "work_of_separation_J_m2": 4.14, "work_of_parting_one_layer_within_the_wire_J_m2": 3.03, "doubts": ["Some of these results are doubtful; see the notes after them."], "found_by": "learned potentials' searches over translations and the number of the wire's formula units, with the lowest forms relaxed in r²SCAN. The orientation and termination were chosen, and the interface was kept sharp.", "notes_on_the_results": {"doubts": ["It has an electronic state 0.25 eV a cell below the one in which it was relaxed."]}}, "doubts": ["Some of these results are doubtful; see the notes after them."], "in_the_perfect_crystal": [{"defect": "the Co vacancy", "searched": {"PET-OMAT": {"starts": 277, "forms": 119, "paths": 27}, "r²SCAN": {"forms": 8, "paths": 1}}, "forms": [{"form": "A", "emptiest_Co_site_before_it_was_emptied": {"neighbours_A": {"Si": [2.29, 2.31, 2.31, 2.31, 2.4, 2.4, 2.4], "Co": [2.7, 2.7, 2.7, 2.7, 2.7, 2.7]}, "next_atom_beyond_those_A": 3.59, "Voronoi_volume_A3": 10.5}, "nearest_atom_to_that_site_now_A": 2.19, "over_the_lowest_form_eV": {"r²SCAN": 0.0}}, {"form": "B", "antisites": ["Co on Si, 2.4 Å from the empty site", "Si on Co, 2.7 Å from the empty site"], "element_of_the_empty_site": "Co", "emptiest_Co_site_before_it_was_emptied": {"neighbours_A": {"Si": [2.29, 2.31, 2.31, 2.31, 2.4, 2.4, 2.4], "Co": [2.7, 2.7, 2.7, 2.7, 2.7, 2.7]}, "next_atom_beyond_those_A": 3.59, "Voronoi_volume_A3": 10.5}, "nearest_atom_to_that_site_now_A": 2.13, "over_the_lowest_form_eV": {"r²SCAN": 3.42}}, {"form": "C", "antisites": ["Co on Si, 2.4 Å from the empty site", "Si on Co, 2.7 Å from the empty site"], "element_of_the_empty_site": "Co", "emptiest_Co_site_before_it_was_emptied": {"neighbours_A": {"Si": [2.29, 2.31, 2.31, 2.31, 2.4, 2.4, 2.4], "Co": [2.7, 2.7, 2.7, 2.7, 2.7, 2.7]}, "next_atom_beyond_those_A": 3.59, "Voronoi_volume_A3": 10.5}, "nearest_atom_to_that_site_now_A": 2.03, "over_the_lowest_form_eV": {"r²SCAN": 3.43}}, {"form": "D", "antisites": ["Si on Co, 4.5 Å from the empty site"], "element_of_the_empty_site": "Si", "emptiest_Si_site_before_it_was_emptied": {"neighbours_A": {"Co": [2.29, 2.31, 2.31, 2.31, 2.4, 2.4, 2.4], "Si": [2.71, 2.71, 2.71, 2.71, 2.71, 2.71]}, "next_atom_beyond_those_A": 3.59, "Voronoi_volume_A3": 10.6}, "nearest_atom_to_that_site_now_A": 2.33, "over_the_lowest_form_eV": {"r²SCAN": 3.54}}, {"form": "E", "antisites": ["Si on Co, 4.2 Å from the empty site"], "element_of_the_empty_site": "Si", "emptiest_Si_site_before_it_was_emptied": {"neighbours_A": {"Co": [2.29, 2.31, 2.31, 2.31, 2.4, 2.4, 2.4], "Si": [2.71, 2.71, 2.71, 2.71, 2.71, 2.71]}, "next_atom_beyond_those_A": 3.59, "Voronoi_volume_A3": 10.6}, "nearest_atom_to_that_site_now_A": 2.35, "over_the_lowest_form_eV": {"r²SCAN": 3.59}}, {"form": "F", "antisites": ["Co on Si, 2.4 Å from the empty site", "Si on Co, 3.9 Å from the empty site"], "element_of_the_empty_site": "Co", "emptiest_Co_site_before_it_was_emptied": {"neighbours_A": {"Si": [2.29, 2.31, 2.31, 2.31, 2.4, 2.4, 2.4], "Co": [2.7, 2.7, 2.7, 2.7, 2.7, 2.7]}, "next_atom_beyond_those_A": 3.59, "Voronoi_volume_A3": 10.5}, "nearest_atom_to_that_site_now_A": 2.14, "over_the_lowest_form_eV": {"r²SCAN": 3.67}}], "main_hops": [{"hop": 1, "between_forms": ["A", "A"], "atoms_that_move_A": [["Co", 2.61]], "Co_at_the_top": {"neighbours_A": {"Si": [2.07, 2.24, 2.27, 2.29, 2.38], "Co": [2.38]}, "next_atom_beyond_those_A": 2.94, "Voronoi_volume_A3": 12.6, "Bader_charge_e": -0.63, "moment_muB": 0.81}, "top_over_its_two_ends_eV": {"r²SCAN": [3.4, 3.4]}, "top_over_the_lowest_form_eV": {"r²SCAN": 3.4}}], "lowest_route_in_any_direction": {"hops_in_a_repeat": 2, "repeat_A": 4.38, "highest_hop": 1, "migration_barrier_eV": {"r²SCAN": 3.4, "PBEsol": 3.3, "RPBE": 3.02}}}], "at_the_interface": [{"defect": "the Co vacancy", "searched": {"PET-OMAT": {"starts": 815, "forms": 293, "paths": 612}, "r²SCAN": {"forms": 24, "paths": 21, "further_tops_looked_at": 5}}, "forms": [{"form": "A", "emptiest_Co_site_before_it_was_emptied": {"height_A": -2.17, "neighbours_A": {"Si": [2.2, 2.2, 2.22, 2.25, 2.3, 2.39], "Co": [2.55, 2.58, 2.62, 2.62, 2.71]}, "next_atom_beyond_those_A": 3.07, "Voronoi_volume_A3": 10.4}, "nearest_atom_to_that_site_now_A": 1.53, "host_atoms_well_off_their_sites": 2, "over_the_lowest_form_eV": {"r²SCAN": 0.0}}, {"form": "B", "emptiest_Co_site_before_it_was_emptied": {"height_A": -2.17, "neighbours_A": {"Si": [2.2, 2.2, 2.22, 2.25, 2.3, 2.39], "Co": [2.55, 2.58, 2.62, 2.62, 2.71]}, "next_atom_beyond_those_A": 3.07, "Voronoi_volume_A3": 10.4}, "nearest_atom_to_that_site_now_A": 1.55, "host_atoms_well_off_their_sites": 2, "over_the_lowest_form_eV": {"r²SCAN": 0.09}}, {"form": "C", "emptiest_Co_site_before_it_was_emptied": {"height_A": -4.23, "neighbours_A": {"Si": [2.26, 2.27, 2.3, 2.3, 2.35, 2.39]}, "next_atom_beyond_those_A": 2.67, "Voronoi_volume_A3": 10.8}, "nearest_atom_to_that_site_now_A": 2.15, "over_the_lowest_form_eV": {"r²SCAN": 0.12}}, {"form": "D", "emptiest_Co_site_before_it_was_emptied": {"height_A": -4.26, "neighbours_A": {"Si": [2.26, 2.28, 2.32, 2.36, 2.4, 2.41, 2.46], "Co": [2.62, 2.66, 2.66, 2.69, 2.7, 2.71]}, "next_atom_beyond_those_A": 3.35, "Voronoi_volume_A3": 10.5}, "nearest_atom_to_that_site_now_A": 2.14, "over_the_lowest_form_eV": {"r²SCAN": 0.14}}, {"form": "E", "emptiest_Co_site_before_it_was_emptied": {"height_A": -4.09, "neighbours_A": {"Si": [2.26, 2.29, 2.31, 2.33, 2.36, 2.4], "Co": [2.62, 2.63, 2.69, 2.7, 2.73, 2.81]}, "next_atom_beyond_those_A": 2.97, "Voronoi_volume_A3": 10.9}, "nearest_atom_to_that_site_now_A": 2.14, "over_the_lowest_form_eV": {"r²SCAN": 0.14}}, {"form": "F", "emptiest_Co_site_before_it_was_emptied": {"height_A": -4.08, "neighbours_A": {"Si": [2.29, 2.31, 2.31, 2.32, 2.42, 2.46, 2.62], "Co": [2.62, 2.65, 2.67, 2.7, 2.7, 2.74]}, "next_atom_beyond_those_A": 3.47, "Voronoi_volume_A3": 10.8}, "nearest_atom_to_that_site_now_A": 2.21, "over_the_lowest_form_eV": {"r²SCAN": 0.15}}, {"form": "G", "emptiest_Co_site_before_it_was_emptied": {"height_A": -3.94, "neighbours_A": {"Si": [2.29, 2.3, 2.31, 2.33, 2.39, 2.44, 2.72], "Co": [2.69, 2.69, 2.69, 2.7, 2.71, 2.71]}, "next_atom_beyond_those_A": 3.53, "Voronoi_volume_A3": 10.9}, "nearest_atom_to_that_site_now_A": 2.19, "over_the_lowest_form_eV": {"r²SCAN": 0.2}}, {"form": "H", "emptiest_Co_site_before_it_was_emptied": {"height_A": -4.06, "neighbours_A": {"Si": [2.28, 2.3, 2.3, 2.31, 2.38, 2.41, 2.75], "Co": [2.67, 2.69, 2.7, 2.73, 2.74, 2.75]}, "next_atom_beyond_those_A": 3.56, "Voronoi_volume_A3": 10.8}, "nearest_atom_to_that_site_now_A": 2.16, "over_the_lowest_form_eV": {"r²SCAN": 0.22}}, {"form": "I", "emptiest_Co_site_before_it_was_emptied": {"height_A": -1.81, "neighbours_A": {"Si": [2.31, 2.38, 2.38, 2.39, 2.39, 2.4], "Co": [2.57, 2.71, 2.74, 2.75, 2.78]}, "next_atom_beyond_those_A": 3.06, "Voronoi_volume_A3": 12.1}, "nearest_atom_to_that_site_now_A": 2.21, "over_the_lowest_form_eV": {"r²SCAN": 0.35}}, {"form": "J", "emptiest_Co_site_before_it_was_emptied": {"height_A": -1.81, "neighbours_A": {"Si": [2.31, 2.38, 2.38, 2.39, 2.39, 2.4], "Co": [2.57, 2.71, 2.74, 2.75, 2.78]}, "next_atom_beyond_those_A": 3.06, "Voronoi_volume_A3": 12.1}, "nearest_atom_to_that_site_now_A": 2.21, "over_the_lowest_form_eV": {"r²SCAN": 0.35}}, {"form": "K", "emptiest_Co_site_before_it_was_emptied": {"height_A": -1.16, "neighbours_A": {"Si": [2.24, 2.27, 2.27, 2.31, 2.34], "Ta": [2.44], "Co": [2.58, 2.64, 2.75]}, "next_atom_beyond_those_A": 2.87, "Voronoi_volume_A3": 11.5}, "nearest_atom_to_that_site_now_A": 2.05, "over_the_lowest_form_eV": {"r²SCAN": 0.38}}, {"form": "L", "emptiest_Co_site_before_it_was_emptied": {"height_A": -1.67, "neighbours_A": {"Si": [2.34, 2.35, 2.36, 2.37, 2.4, 2.52], "Co": [2.7, 2.75, 2.79, 2.81, 2.81]}, "next_atom_beyond_those_A": 3.02, "Voronoi_volume_A3": 12.3}, "nearest_atom_to_that_site_now_A": 2.13, "over_the_lowest_form_eV": {"r²SCAN": 0.47}}, {"form": "M", "emptiest_Co_site_before_it_was_emptied": {"height_A": -3.07, "neighbours_A": {"Si": [2.26, 2.3, 2.32, 2.38, 2.39, 2.4, 2.45], "Co": [2.7, 2.71, 2.71, 2.72, 2.74, 2.77]}, "next_atom_beyond_those_A": 3.62, "Voronoi_volume_A3": 10.7}, "nearest_atom_to_that_site_now_A": 2.2, "over_the_lowest_form_eV": {"r²SCAN": 0.49}}, {"form": "N", "emptiest_Co_site_before_it_was_emptied": {"height_A": -0.94, "neighbours_A": {"Si": [2.26, 2.28, 2.37, 2.38, 2.42], "Ta": [2.51, 2.54], "Co": [2.57, 2.71]}, "next_atom_beyond_those_A": 2.9, "Voronoi_volume_A3": 11.7}, "nearest_atom_to_that_site_now_A": 2.1, "over_the_lowest_form_eV": {"r²SCAN": 0.49}}, {"form": "O", "emptiest_Co_site_before_it_was_emptied": {"height_A": -1.88, "neighbours_A": {"Si": [2.32, 2.34, 2.34, 2.35, 2.37, 2.55], "Co": [2.57, 2.58, 2.69, 2.77, 2.82]}, "next_atom_beyond_those_A": 3.04, "Voronoi_volume_A3": 11.9}, "nearest_atom_to_that_site_now_A": 2.23, "over_the_lowest_form_eV": {"r²SCAN": 0.55}}, {"form": "P", "emptiest_Co_site_before_it_was_emptied": {"height_A": -3.04, "neighbours_A": {"Si": [2.26, 2.29, 2.34, 2.43, 2.44, 2.44, 2.45], "Co": [2.64, 2.69, 2.71, 2.71, 2.73, 2.75]}, "next_atom_beyond_those_A": 3.56, "Voronoi_volume_A3": 10.8}, "nearest_atom_to_that_site_now_A": 2.16, "over_the_lowest_form_eV": {"r²SCAN": 0.57}}, {"form": "Q", "emptiest_Co_site_before_it_was_emptied": {"height_A": -3.24, "neighbours_A": {"Si": [2.25, 2.28, 2.3, 2.43, 2.45, 2.47, 2.55], "Co": [2.62, 2.63, 2.63, 2.68, 2.69, 2.7]}, "next_atom_beyond_those_A": 3.53, "Voronoi_volume_A3": 10.7}, "nearest_atom_to_that_site_now_A": 2.1, "over_the_lowest_form_eV": {"r²SCAN": 0.63}}, {"form": "R", "emptiest_Co_site_before_it_was_emptied": {"height_A": -3.03, "neighbours_A": {"Si": [2.29, 2.3, 2.3, 2.4, 2.42, 2.42, 2.47], "Co": [2.64, 2.69, 2.7, 2.73, 2.76, 2.78]}, "next_atom_beyond_those_A": 3.65, "Voronoi_volume_A3": 10.7}, "nearest_atom_to_that_site_now_A": 2.21, "over_the_lowest_form_eV": {"r²SCAN": 0.67}}, {"form": "S", "emptiest_Co_site_before_it_was_emptied": {"height_A": -3.2, "neighbours_A": {"Si": [2.25, 2.27, 2.29, 2.43, 2.44, 2.45, 2.55], "Co": [2.63, 2.67, 2.69, 2.7, 2.71, 2.76]}, "next_atom_beyond_those_A": 3.56, "Voronoi_volume_A3": 10.8}, "nearest_atom_to_that_site_now_A": 2.13, "over_the_lowest_form_eV": {"r²SCAN": 0.71}}], "main_hops": [{"hop": 1, "between_forms": ["K", "J"], "atoms_that_move_A": [["Co", 2.81]], "Co_at_the_top": {"height_A": -0.97, "neighbours_A": {"Si": [2.13, 2.24], "Ta": [2.33]}, "next_atom_beyond_those_A": 2.69, "Voronoi_volume_A3": 15.0, "Bader_charge_e": -0.52, "moment_muB": 1.18}, "top_over_its_two_ends_eV": {"r²SCAN": [2.28, 2.3]}, "top_over_the_lowest_form_eV": {"r²SCAN": 2.65}}, {"hop": 2, "between_forms": ["P", "G"], "atoms_that_move_A": [["Co", 2.62]], "Co_at_the_top": {"height_A": -3.07, "neighbours_A": {"Si": [2.15, 2.16, 2.19]}, "next_atom_beyond_those_A": 2.61, "Voronoi_volume_A3": 13.8, "Bader_charge_e": -0.42, "moment_muB": -1.14}, "top_over_its_two_ends_eV": {"r²SCAN": [2.1, 2.47]}, "top_over_the_lowest_form_eV": {"r²SCAN": 2.67}}, {"hop": 3, "between_forms": ["P", "L"], "atoms_that_move_A": [["Co", 2.7]], "Co_at_the_top": {"height_A": -2.11, "neighbours_A": {"Si": [2.11, 2.15, 2.17]}, "next_atom_beyond_those_A": 2.79, "Voronoi_volume_A3": 14.7, "Bader_charge_e": -0.59, "moment_muB": 1.14}, "top_over_its_two_ends_eV": {"r²SCAN": [2.11, 2.21]}, "top_over_the_lowest_form_eV": {"r²SCAN": 2.68}}, {"hop": 4, "between_forms": ["C", "S"], "atoms_that_move_A": [["Co", 2.62]], "Co_at_the_top": {"height_A": -3.04, "neighbours_A": {"Si": [2.13, 2.16, 2.18]}, "next_atom_beyond_those_A": 2.51, "Voronoi_volume_A3": 13.5, "Bader_charge_e": -0.56, "moment_muB": -0.98}, "top_over_its_two_ends_eV": {"r²SCAN": [2.63, 2.04]}, "top_over_the_lowest_form_eV": {"r²SCAN": 2.75}}, {"hop": 5, "between_forms": ["M", "N"], "atoms_that_move_A": [["Co", 2.64]], "Co_at_the_top": {"height_A": -2.01, "neighbours_A": {"Si": [2.16, 2.17, 2.17]}, "next_atom_beyond_those_A": 2.5, "Voronoi_volume_A3": 13.5, "Bader_charge_e": -0.59, "moment_muB": -0.66}, "top_over_its_two_ends_eV": {"r²SCAN": [2.3, 2.3]}, "top_over_the_lowest_form_eV": {"r²SCAN": 2.78}}, {"hop": 6, "between_forms": ["M", "F"], "atoms_that_move_A": [["Co", 2.63]], "Co_at_the_top": {"height_A": -3.12, "neighbours_A": {"Si": [2.16, 2.17, 2.19]}, "next_atom_beyond_those_A": 2.66, "Voronoi_volume_A3": 13.7, "Bader_charge_e": -0.4, "moment_muB": 1.18}, "top_over_its_two_ends_eV": {"r²SCAN": [2.31, 2.64]}, "top_over_the_lowest_form_eV": {"r²SCAN": 2.79}}, {"hop": 7, "between_forms": ["Q", "O"], "atoms_that_move_A": [["Co", 2.67]], "Co_at_the_top": {"height_A": -2.34, "neighbours_A": {"Si": [2.12, 2.17, 2.2]}, "next_atom_beyond_those_A": 2.51, "Voronoi_volume_A3": 14.0, "Bader_charge_e": -0.49, "moment_muB": 1.08}, "top_over_its_two_ends_eV": {"r²SCAN": [2.23, 2.3]}, "top_over_the_lowest_form_eV": {"r²SCAN": 2.85}}, {"hop": 8, "between_forms": ["R", "H"], "atoms_that_move_A": [["Co", 2.68]], "Co_at_the_top": {"height_A": -3.09, "neighbours_A": {"Si": [2.14, 2.16, 2.16]}, "next_atom_beyond_those_A": 2.61, "Voronoi_volume_A3": 13.7, "Bader_charge_e": -0.52, "moment_muB": 1.03}, "top_over_its_two_ends_eV": {"r²SCAN": [2.26, 2.72]}, "top_over_the_lowest_form_eV": {"r²SCAN": 2.94}}], "lowest_route_along_[100]": {"hops_in_a_repeat": 10, "repeat_A": {"[100]": 8.76, "[010]": 0.0}, "highest_hop": 6, "migration_barrier_eV": {"r²SCAN": 2.79, "PBEsol": 3.02, "RPBE": 2.61}}, "lowest_route_along_[010]": {"hops_in_a_repeat": 12, "repeat_A": {"[100]": 4.38, "[010]": 17.53}, "highest_hop": 8, "migration_barrier_eV": {"r²SCAN": 2.94, "PBEsol": 3.06, "RPBE": 2.67}}}], "result": {"in the perfect crystal": {"migration_barrier_eV": {"r²SCAN": 3.4, "PBEsol": 3.3, "RPBE": 3.02}}, "along [100]": {"migration_barrier_eV": {"r²SCAN": 2.79, "PBEsol": 3.02, "RPBE": 2.61}}, "along [010]": {"migration_barrier_eV": {"r²SCAN": 2.94, "PBEsol": 3.06, "RPBE": 2.67}}, "segregation_energy_eV_negative_if_bound": {"r²SCAN": -0.38, "PBEsol": -0.45, "RPBE": -0.34}, "easiest_top_over_the_lowest_state_in_the_perfect_crystal_eV": {"r²SCAN": 2.42, "PBEsol": 2.57, "RPBE": 2.27}, "easiest_direction_less_the_perfect_crystal_eV": {"r²SCAN": -0.6, "PBEsol": -0.28, "RPBE": -0.4}, "agreement": "The methods agree on the sign. In r²SCAN, PBEsol and RPBE the migration barrier is lower along the interface. They span 0.32 eV, or 53% of the largest.", "with_the_segregation_energy_counted": {"about": "That difference plus the segregation energy is the change in the activation energy of the flux that this defect carries, while it's dilute and in equilibrium with the perfect crystal. A strongly bound one soon fills its sites, and then gains less. Another defect may carry more.", "easiest_direction_less_the_perfect_crystal_eV": {"r²SCAN": -0.98, "PBEsol": -0.73, "RPBE": -0.75}, "agreement": "The methods agree on the sign. In r²SCAN, PBEsol and RPBE that flux has a lower activation energy along the interface. They span 0.25 eV, or 26% of the largest."}, "log10_rates": {"about": "The common logarithm of (kT/h) exp(−E/kT), per second, with that migration barrier as E. The prefactor is assumed, and entropies and correlation are left out, so it may be off by a few powers of ten. It's for a defect that is already there.", "at_100_C": {"easiest direction": {"r²SCAN": -24.8, "PBEsol": -27.9, "RPBE": -22.4, "spread": 5.5}, "perfect crystal": {"r²SCAN": -33.0, "PBEsol": -31.7, "RPBE": -27.9, "spread": 5.1}}, "at_400_C": {"easiest direction": {"r²SCAN": -7.7, "PBEsol": -9.5, "RPBE": -6.4, "spread": 3.1}, "perfect crystal": {"r²SCAN": -12.3, "PBEsol": -11.6, "RPBE": -9.5, "spread": 2.8}}}}, "structures": {"of": "the Co vacancy, at the interface, relaxed in r²SCAN", "cell_A": [[8.7644, 0.0, 0.0], [-4.3822, 17.5288, 0.0], [-0.3116, -1.0505, 22.454]], "interface_at_z_A": 11.23, "symbols": "Si Si Si Si Si Si Si Si Si Si Si Si Si Si Si Si N N N N N N N N N N N N N N N N N N N N N Ta Ta Ta Ta Ta Ta Ta Ta Ta Ta Ta Ta Ta Ta Ta Ta Ta Ta Ta Ta Ta Co Co Co Co Co Co Co Co Co Co Co Co Co Co Co Co Si Si Si Si Si Si Si Si Si Si Si Si Si Si Si Si Si Si Si Si Si Si Si Si Si Si Si Si Si Si Si Si Si Si Si Si Si Si Si Si Si Si Si Si Si Si Si Si Si Si Si Si Si Si Si Si Si Si Si Si Si Si Si Si Ta Ta Ta Ta Ta Ta Ta Ta Ta Ta Ta Ta Ta Ta Ta Ta Ta Ta Ta Ta Ta N N N N N N N N N N N N N N N N N N N N N Ta Ta Ta Ta Ta Ta Ta Ta Ta Ta Ta Ta Ta Ta Ta Ta Ta Ta Ta Ta Ta N N N N N N N N N N N N N N N N N N N N N Ta Ta Ta Ta Ta Ta Ta Ta Ta Ta Ta Ta Ta Ta Ta Ta Ta Ta Ta Ta Ta Co Co Co Co Co Co Co Co Co Co Co Co Co Co Co Co Co Co Co Co Co Co Co Co Co Co Co Co Co Co Co Co Co Co Co Co Co Co Co Co Co Co Co Co Co Co Co Co Co Co Co Co Co Co Co Co Co Co Co Co Co Co Co", "lowest_form_A": [[3.08, 15.16, 0.82], [7.47, 1.86, 0.63], [-1.34, 6.48, 0.58], [-1.47, 11.01, 0.71], [-1.64, 15.14, 0.92], [2.98, 1.72, 0.66], [3.07, 6.29, 0.58], [3.09, 10.93, 0.67], [-2.71, 17.23, 1.52], [1.69, 4.04, 1.13], [1.69, 8.6, 1.0], [1.69, 13.06, 0.91], [1.68, 17.25, 0.91], [6.05, 4.16, 1.08], [6.05, 8.64, 1.27], [-2.7, 12.96, 1.59], [5.82, 4.98, 19.46], [4.38, 2.5, 19.49], [4.38, 7.47, 19.52], [2.91, 4.95, 19.46], [1.43, 2.47, 19.47], [4.38, 12.47, 19.63], [2.92, 9.93, 19.54], [1.44, 7.44, 19.46], [-0.02, 4.94, 19.44], [7.29, 2.45, 19.5], [2.91, 14.97, 19.62], [1.44, 12.47, 19.55], [0.0, 9.93, 19.48], [-1.47, 7.42, 19.49], [5.83, 0.01, 19.53], [0.01, 15.02, 19.56], [-1.46, 12.44, 19.6], [-2.92, 9.96, 19.54], [2.91, -0.03, 19.53], [-2.93, 14.99, 19.62], [-0.02, -0.04, 19.54], [-1.47, 4.14, 20.83], [5.8, 1.73, 21.04], [5.82, 6.64, 21.05], [4.36, 4.23, 20.96], [2.89, 1.72, 20.86], [-2.91, 11.59, 21.15], [4.38, 9.16, 21.03], [2.89, 6.65, 20.88], [1.44, 4.12, 21.02], [0.02, 1.63, 21.0], [4.41, 14.14, 21.18], [2.89, 11.61, 20.99], [1.44, 9.05, 21.02], [0.01, 6.55, 20.97], [7.26, -0.85, 20.96], [1.41, 14.1, 21.06], [0.01, 11.54, 21.02], [-1.42, 9.07, 20.87], [4.37, -0.81, 21.0], [-1.44, 14.16, 20.99], [1.46, -0.86, 21.13], [4.02, 17.26, 0.72], [-0.5, 4.12, 0.51], [-0.56, 8.76, 0.53], [-0.61, 13.18, 0.73], [-0.59, 17.11, 0.74], [3.88, 3.99, 0.5], [3.95, 8.68, 0.55], [4.06, 13.08, 0.76], [-3.66, 15.15, 1.78], [0.8, 1.95, 1.49], [0.83, 6.43, 1.31], [0.82, 10.89, 1.32], [0.85, 15.15, 1.52], [5.2, 1.92, 1.37], [5.19, 6.44, 1.35], [5.17, 10.84, 1.58], [3.76, 16.42, 2.97], [-0.57, 3.27, 2.73], [-0.53, 7.72, 2.72], [-0.5, 12.09, 2.88], [-0.52, 16.38, 2.95], [3.84, 3.23, 2.73], [3.82, 7.7, 2.72], [3.79, 12.07, 2.92], [-3.6, 14.22, 3.83], [0.78, 1.07, 3.63], [0.8, 5.48, 3.46], [0.8, 9.88, 3.54], [0.81, 14.21, 3.72], [5.2, 1.04, 3.58], [5.19, 5.48, 3.48], [5.18, 9.86, 3.64], [2.96, 15.03, 5.16], [7.33, 1.9, 4.96], [-1.41, 6.31, 4.88], [-1.39, 10.66, 5.07], [-1.4, 15.05, 5.17], [2.98, 1.92, 4.99], [2.96, 6.3, 4.88], [2.97, 10.65, 5.07], [1.58, -0.28, 5.9], [1.57, 4.11, 5.7], [1.59, 8.47, 5.76], [1.6, 12.82, 5.96], [1.59, 17.23, 5.9], [5.96, 4.1, 5.68], [5.99, 8.47, 5.79], [-2.78, 12.84, 5.96], [3.75, 16.42, 7.35], [-0.68, 3.27, 7.07], [-0.64, 7.6, 7.18], [-0.6, 11.99, 7.34], [-0.61, 16.44, 7.3], [3.78, 3.33, 7.14], [3.77, 7.63, 7.16], [3.77, 11.99, 7.36], [-3.65, 14.25, 8.16], [0.67, 1.11, 7.95], [0.67, 5.4, 7.86], [0.74, 9.73, 8.06], [0.76, 14.22, 8.15], [5.12, 1.14, 8.01], [5.07, 5.4, 7.9], [5.14, 9.78, 8.07], [2.91, 15.08, 9.86], [7.26, 2.08, 9.87], [-1.43, 6.24, 9.95], [-1.44, 10.66, 9.73], [-1.45, 15.18, 9.61], [2.9, 2.0, 9.3], [2.91, 6.14, 9.22], [2.92, 10.51, 9.72], [1.54, 0.09, 10.17], [0.85, 3.15, 10.17], [1.55, 8.04, 10.16], [1.55, 12.76, 10.25], [5.89, -0.08, 10.2], [5.8, 4.23, 9.98], [5.91, 8.36, 10.16], [-2.81, 12.98, 10.24], [7.44, 4.12, 12.15], [5.92, 1.6, 12.31], [5.92, 6.65, 12.3], [4.49, 4.12, 12.24], [2.98, 1.61, 12.11], [-2.92, 11.66, 12.44], [4.36, 9.14, 12.26], [2.97, 6.62, 12.1], [1.56, 4.17, 12.34], [0.04, 1.57, 12.18], [4.37, 14.1, 12.34], [2.94, 11.65, 12.25], [1.5, 9.23, 12.37], [0.05, 6.76, 12.23], [2.96, 16.59, 12.25], [1.5, 14.18, 12.4], [0.01, 11.76, 12.32], [-1.42, 9.25, 12.2], [0.02, 16.68, 12.3], [-1.45, 14.18, 12.23], [-2.91, 16.61, 12.43], [5.92, 4.97, 13.7], [4.42, 2.45, 13.69], [4.42, 7.48, 13.72], [2.99, 4.99, 13.7], [1.5, 2.45, 13.68], [4.4, 12.47, 13.84], [2.96, 10.0, 13.78], [1.49, 7.5, 13.72], [0.04, 5.01, 13.69], [7.37, 2.48, 13.7], [2.95, 14.98, 13.82], [1.47, 12.48, 13.81], [0.01, 10.03, 13.76], [-1.42, 7.53, 13.72], [5.87, -0.06, 13.76], [0.01, 15.0, 13.78], [-1.45, 12.51, 13.82], [5.86, 9.97, 13.76], [2.94, -0.04, 13.77], [-2.92, 14.94, 13.81], [0.02, -0.07, 13.77], [7.34, 4.14, 15.12], [5.87, 1.63, 15.17], [5.87, 6.64, 15.16], [4.42, 4.14, 15.13], [2.95, 1.63, 15.14], [-2.91, 11.65, 15.26], [4.4, 9.14, 15.19], [2.95, 6.65, 15.13], [1.49, 4.14, 15.15], [0.03, 1.63, 15.15], [4.39, 14.14, 15.26], [2.93, 11.65, 15.23], [1.48, 9.15, 15.2], [0.03, 6.65, 15.15], [2.94, 16.65, 15.21], [1.47, 14.15, 15.25], [0.01, 11.66, 15.23], [-1.44, 9.15, 15.17], [0.02, 16.66, 15.21], [-1.45, 14.16, 15.23], [-2.9, 16.65, 15.24], [5.86, 4.97, 16.58], [4.4, 2.47, 16.6], [4.4, 7.47, 16.61], [2.94, 4.97, 16.58], [1.47, 2.46, 16.59], [4.39, 12.48, 16.71], [2.94, 9.98, 16.65], [1.48, 7.47, 16.6], [0.02, 4.97, 16.58], [7.32, 2.46, 16.6], [2.93, 14.98, 16.7], [1.47, 12.48, 16.68], [0.01, 9.98, 16.64], [-1.45, 7.47, 16.6], [5.85, -0.04, 16.65], [0.0, 14.99, 16.68], [-1.46, 12.48, 16.69], [5.85, 9.97, 16.66], [2.93, -0.04, 16.64], [-2.92, 14.98, 16.7], [0.01, -0.04, 16.65], [-1.46, 4.13, 18.02], [5.84, 1.64, 18.08], [5.84, 6.64, 18.06], [4.38, 4.14, 18.04], [2.92, 1.63, 18.04], [-2.92, 11.64, 18.16], [4.39, 9.14, 18.1], [2.92, 6.63, 18.03], [1.46, 4.13, 18.04], [-0.0, 1.63, 18.07], [4.38, 14.15, 18.18], [2.92, 11.64, 18.13], [1.46, 9.13, 18.08], [0.0, 6.62, 18.04], [2.92, 16.66, 18.11], [1.46, 14.15, 18.14], [0.0, 11.64, 18.12], [-1.46, 9.13, 18.06], [0.0, 16.67, 18.11], [-1.46, 14.15, 18.15], [-2.92, 16.66, 18.14], [2.91, 14.15, 2.89], [7.3, 0.98, 2.73], [-1.44, 5.44, 2.62], [-1.42, 9.88, 2.76], [-1.42, 14.2, 2.99], [2.98, 1.01, 2.83], [2.95, 5.4, 2.65], [2.92, 9.84, 2.71], [-2.7, 16.36, 3.83], [1.69, 3.22, 3.6], [1.68, 7.64, 3.58], [1.67, 11.98, 3.79], [1.67, 16.34, 3.81], [6.06, 3.21, 3.56], [6.07, 7.64, 3.58], [-2.69, 11.99, 3.8], [8.22, -0.23, 5.05], [-0.55, 4.16, 4.82], [-0.54, 8.54, 4.9], [-0.52, 12.9, 5.1], [3.86, -0.23, 5.05], [3.84, 4.16, 4.83], [3.84, 8.53, 4.9], [3.84, 12.88, 5.09], [-3.67, 15.1, 6.03], [0.71, 1.97, 5.82], [0.71, 6.34, 5.75], [0.72, 10.69, 5.94], [0.72, 15.09, 6.02], [5.11, 1.96, 5.83], [5.09, 6.36, 5.77], [5.1, 10.7, 5.95], [2.89, 14.15, 7.3], [7.25, 1.06, 7.15], [-1.55, 5.41, 6.98], [-1.49, 9.74, 7.2], [-1.5, 14.17, 7.31], [2.89, 1.08, 7.14], [2.88, 5.4, 7.0], [2.88, 9.74, 7.19], [-2.77, 16.45, 8.15], [1.56, 3.23, 7.98], [1.57, 7.51, 7.97], [1.63, 11.89, 8.18], [1.64, 16.39, 8.19], [5.97, 3.23, 7.95], [6.02, 7.51, 8.05], [-2.74, 11.94, 8.2], [8.13, -0.06, 9.49], [-0.8, 4.18, 9.14], [-0.61, 8.42, 9.43], [-0.57, 12.94, 9.49], [3.77, -0.11, 9.39], [2.97, 4.12, 10.22], [3.77, 8.44, 9.33], [3.78, 12.92, 9.53], [-3.6, 15.29, 10.32], [0.87, 5.65, 10.19], [0.72, 10.46, 10.31], [0.66, 15.18, 10.32], [4.92, 2.19, 10.15], [4.94, 6.27, 10.06], [5.12, 10.62, 10.3]], "top_of_the_easiest_route_A": [[3.08, 15.16, 0.82], [7.47, 1.86, 0.63], [-1.34, 6.48, 0.58], [-1.47, 11.01, 0.71], [-1.64, 15.14, 0.92], [2.98, 1.72, 0.66], [3.07, 6.29, 0.58], [3.09, 10.93, 0.67], [-2.71, 17.23, 1.52], [1.69, 4.04, 1.13], [1.69, 8.6, 1.0], [1.69, 13.06, 0.91], [1.68, 17.25, 0.91], [6.05, 4.16, 1.08], [6.05, 8.64, 1.27], [-2.7, 12.96, 1.59], [5.82, 4.98, 19.46], [4.38, 2.5, 19.49], [4.38, 7.47, 19.52], [2.91, 4.95, 19.46], [1.43, 2.47, 19.47], [4.38, 12.47, 19.63], [2.92, 9.93, 19.54], [1.44, 7.44, 19.46], [-0.02, 4.94, 19.44], [7.29, 2.45, 19.5], [2.91, 14.97, 19.62], [1.44, 12.47, 19.55], [0.0, 9.93, 19.48], [-1.47, 7.42, 19.49], [5.83, 0.01, 19.53], [0.01, 15.02, 19.56], [-1.46, 12.44, 19.6], [-2.92, 9.96, 19.54], [2.91, -0.03, 19.53], [-2.93, 14.99, 19.62], [-0.02, -0.04, 19.54], [-1.47, 4.14, 20.83], [5.8, 1.73, 21.04], [5.82, 6.64, 21.05], [4.36, 4.23, 20.96], [2.89, 1.72, 20.86], [-2.91, 11.59, 21.15], [4.38, 9.16, 21.03], [2.89, 6.65, 20.88], [1.44, 4.12, 21.02], [0.02, 1.63, 21.0], [4.41, 14.14, 21.18], [2.89, 11.61, 20.99], [1.44, 9.05, 21.02], [0.01, 6.55, 20.97], [7.26, -0.85, 20.96], [1.41, 14.1, 21.06], [0.01, 11.54, 21.02], [-1.42, 9.07, 20.87], [4.37, -0.81, 21.0], [-1.44, 14.16, 20.99], [1.46, -0.86, 21.13], [4.02, 17.26, 0.72], [-0.5, 4.12, 0.51], [-0.56, 8.76, 0.53], [-0.61, 13.18, 0.73], [-0.59, 17.11, 0.74], [3.88, 3.99, 0.5], [3.95, 8.68, 0.55], [4.06, 13.08, 0.76], [-3.66, 15.15, 1.78], [0.8, 1.95, 1.49], [0.83, 6.43, 1.31], [0.82, 10.89, 1.32], [0.85, 15.15, 1.52], [5.2, 1.92, 1.37], [5.19, 6.44, 1.35], [5.17, 10.84, 1.58], [3.79, 16.44, 2.96], [-0.54, 3.28, 2.73], [-0.5, 7.73, 2.72], [-0.46, 12.1, 2.87], [-0.49, 16.39, 2.94], [3.88, 3.24, 2.72], [3.84, 7.71, 2.72], [3.81, 12.06, 2.92], [-3.55, 14.23, 3.82], [0.82, 1.07, 3.63], [0.83, 5.49, 3.46], [0.84, 9.88, 3.53], [0.86, 14.21, 3.72], [5.24, 1.05, 3.58], [5.22, 5.48, 3.47], [5.22, 9.88, 3.63], [3.02, 15.06, 5.14], [7.4, 1.91, 4.96], [-1.36, 6.31, 4.87], [-1.33, 10.68, 5.04], [-1.33, 15.06, 5.16], [3.02, 1.91, 4.97], [3.01, 6.29, 4.86], [2.98, 10.64, 5.22], [1.63, -0.27, 5.9], [1.63, 4.11, 5.68], [1.68, 8.53, 5.8], [1.69, 12.82, 5.98], [1.66, 17.24, 5.89], [6.04, 4.1, 5.69], [6.02, 8.5, 5.78], [-2.69, 12.87, 5.93], [3.85, 16.48, 7.37], [-0.56, 3.29, 7.14], [-0.6, 7.62, 7.16], [-0.55, 12.03, 7.34], [-0.53, 16.44, 7.29], [3.85, 3.28, 7.03], [3.78, 7.68, 7.06], [3.97, 12.19, 7.26], [-3.57, 14.29, 8.18], [0.77, 1.16, 8.02], [0.76, 5.42, 7.86], [0.68, 9.67, 8.0], [0.83, 14.29, 8.16], [5.23, 1.14, 7.98], [5.24, 5.5, 7.82], [5.11, 9.92, 8.01], [2.99, 15.07, 9.82], [7.36, 2.1, 9.93], [-1.41, 6.28, 9.91], [-1.35, 10.65, 9.64], [-1.37, 15.18, 9.62], [3.0, 2.02, 9.3], [2.99, 6.27, 9.22], [3.04, 10.37, 10.18], [1.73, 0.05, 10.17], [1.94, 4.2, 9.92], [1.68, 8.23, 10.1], [1.66, 12.68, 10.15], [5.98, -0.05, 10.2], [5.97, 4.25, 10.01], [5.95, 8.4, 10.14], [-2.73, 12.97, 10.26], [7.32, 4.07, 12.23], [5.85, 1.6, 12.32], [5.86, 6.66, 12.29], [4.34, 4.15, 12.11], [2.9, 1.6, 12.15], [-2.93, 11.68, 12.46], [4.35, 9.15, 12.28], [2.9, 6.64, 12.13], [1.4, 4.15, 12.3], [-0.02, 1.53, 12.27], [4.36, 14.1, 12.34], [2.92, 11.69, 12.33], [1.48, 9.24, 12.38], [-0.02, 6.7, 12.27], [2.93, 16.57, 12.27], [1.48, 14.17, 12.39], [0.0, 11.76, 12.3], [-1.44, 9.25, 12.21], [-0.01, 16.69, 12.28], [-1.45, 14.18, 12.24], [-2.97, 16.6, 12.44], [5.83, 4.96, 13.67], [4.36, 2.46, 13.67], [4.38, 7.48, 13.72], [2.91, 4.98, 13.66], [1.44, 2.43, 13.7], [4.39, 12.48, 13.87], [2.94, 10.0, 13.8], [1.45, 7.49, 13.72], [-0.03, 5.01, 13.72], [7.31, 2.46, 13.75], [2.93, 14.96, 13.83], [1.44, 12.48, 13.82], [-0.02, 10.03, 13.76], [-1.47, 7.52, 13.73], [5.83, -0.08, 13.77], [-0.01, 15.0, 13.78], [-1.46, 12.51, 13.82], [5.83, 9.98, 13.77], [2.91, -0.05, 13.76], [-2.93, 14.94, 13.82], [-0.02, -0.09, 13.82], [7.29, 4.13, 15.14], [5.83, 1.62, 15.18], [5.83, 6.64, 15.15], [4.37, 4.13, 15.1], [2.91, 1.63, 15.14], [-2.92, 11.65, 15.27], [4.38, 9.14, 15.2], [2.91, 6.64, 15.13], [1.44, 4.13, 15.14], [-0.01, 1.62, 15.18], [4.38, 14.14, 15.27], [2.92, 11.65, 15.25], [1.46, 9.15, 15.2], [-0.01, 6.65, 15.15], [2.91, 16.65, 15.22], [1.45, 14.15, 15.25], [-0.01, 11.66, 15.23], [-1.47, 9.15, 15.18], [-0.01, 16.65, 15.2], [-1.46, 14.15, 15.24], [-2.93, 16.64, 15.25], [5.82, 4.97, 16.58], [4.37, 2.47, 16.59], [4.37, 7.47, 16.61], [2.91, 4.96, 16.57], [1.45, 2.46, 16.6], [4.38, 12.48, 16.72], [2.92, 9.97, 16.66], [1.45, 7.47, 16.6], [-0.01, 4.96, 16.59], [7.29, 2.46, 16.61], [2.92, 14.98, 16.7], [1.46, 12.48, 16.69], [-0.01, 9.98, 16.64], [-1.47, 7.47, 16.61], [5.83, -0.04, 16.65], [-0.01, 14.99, 16.68], [-1.47, 12.48, 16.7], [5.83, 9.97, 16.66], [2.91, -0.04, 16.65], [-2.93, 14.98, 16.71], [-0.01, -0.05, 16.67], [-1.48, 4.13, 18.02], [5.83, 1.64, 18.08], [5.83, 6.63, 18.06], [4.37, 4.14, 18.03], [2.91, 1.63, 18.04], [-2.93, 11.64, 18.17], [4.38, 9.14, 18.1], [2.91, 6.63, 18.03], [1.45, 4.13, 18.04], [-0.02, 1.62, 18.08], [4.38, 14.14, 18.19], [2.92, 11.64, 18.13], [1.46, 9.13, 18.09], [-0.01, 6.62, 18.04], [2.91, 16.65, 18.12], [1.45, 14.15, 18.14], [-0.01, 11.64, 18.12], [-1.47, 9.13, 18.07], [-0.01, 16.67, 18.11], [-1.47, 14.15, 18.15], [-2.93, 16.65, 18.14], [2.94, 14.15, 2.89], [7.33, 0.99, 2.73], [-1.41, 5.44, 2.62], [-1.39, 9.89, 2.75], [-1.37, 14.2, 2.98], [3.02, 1.01, 2.82], [2.98, 5.4, 2.64], [2.93, 9.84, 2.7], [-2.65, 16.36, 3.83], [1.73, 3.22, 3.59], [1.72, 7.65, 3.59], [1.72, 11.97, 3.82], [1.71, 16.35, 3.8], [6.1, 3.21, 3.57], [6.09, 7.65, 3.59], [-2.64, 12.01, 3.78], [8.28, -0.22, 5.03], [-0.5, 4.16, 4.83], [-0.48, 8.57, 4.9], [-0.45, 12.89, 5.1], [3.92, -0.23, 5.04], [3.91, 4.15, 4.83], [3.87, 8.57, 4.9], [3.9, 12.91, 5.07], [-3.61, 15.12, 6.02], [0.76, 1.96, 5.82], [0.76, 6.36, 5.74], [0.79, 10.73, 6.0], [0.8, 15.09, 6.01], [5.19, 1.95, 5.81], [5.16, 6.36, 5.72], [5.17, 10.72, 5.9], [2.94, 14.22, 7.29], [7.36, 1.06, 7.12], [-1.43, 5.42, 6.99], [-1.46, 9.79, 7.18], [-1.42, 14.2, 7.3], [2.96, 1.06, 7.12], [2.95, 5.41, 6.96], [2.59, 10.75, 8.11], [-2.69, 16.46, 8.15], [1.69, 3.26, 7.88], [1.65, 7.55, 7.91], [1.74, 16.42, 8.18], [6.12, 3.22, 7.97], [6.06, 7.57, 8.01], [-2.66, 12.0, 8.19], [8.24, -0.07, 9.56], [-0.57, 4.2, 9.32], [-0.56, 8.41, 9.44], [-0.44, 12.94, 9.46], [3.88, -0.11, 9.33], [3.95, 4.2, 9.05], [3.86, 8.53, 9.19], [3.84, 12.88, 9.47], [-3.54, 15.26, 10.32], [0.9, 2.24, 10.14], [0.88, 6.14, 10.06], [0.78, 10.5, 10.25], [0.74, 15.23, 10.32], [5.02, 2.15, 10.12], [5.0, 6.33, 10.07], [5.27, 10.64, 10.31]]}, "notes_on_the_results": {"doubts": ["For the Co vacancy, at the interface: in r²SCAN, the cell without the defect is magnetic, which may be an artefact.", "For the Co vacancy, at the interface: the final single point at its lowest form is magnetic, which lowers it by 0.27 eV in r²SCAN, and it wasn't relaxed in that state.", "For the Co vacancy, at the interface: the final single point at its highest point along [100] is magnetic, which lowers it by 0.47 eV in r²SCAN, and it wasn't relaxed in that state.", "For the Co vacancy, at the interface: the final single point at its highest point along [010] is magnetic, which lowers it by 0.37 eV in r²SCAN, and it wasn't relaxed in that state.", "For the Co vacancy, in the perfect crystal: the final single point at its highest point in any direction may be in another electronic state than the one that was relaxed, or differ by its mesh. Its largest force is 0.56 eV/Å.", "r²SCAN gives CoSi moments here that are probably that functional's error, and which have moved its values at such interfaces by up to about 30%. So the other methods are the better guide."]}, "run_times": ["search for forms and paths on the learned potential PET-OMAT (306 atoms): 13,559 s on 16 vCPUs (AMD EPYC).", "r²SCAN relaxations of forms, paths and saddles in the DFT code, 32 runs (306 atoms): 650 to 5,953 s each on 16 vCPUs (AMD EPYC, Intel Xeon).", "search for forms and paths on the learned potential PET-OMAT, 8 runs (127 to 306 atoms): 3 to 1,088 s each on 8 vCPUs (AMD EPYC).", "r²SCAN relaxations of forms, paths and saddles in the DFT code, in which at least one calculation stopped for want of memory, 13 runs: 698 to 5,028 s each on 16 vCPUs (AMD EPYC, Intel Xeon).", "r²SCAN relaxations of forms, paths and saddles in the DFT code, 13 runs (306 atoms): 772 to 3,448 s each on 32 vCPUs (AMD EPYC, Intel Xeon).", "r²SCAN single point, with a search for lower electronic states, in the DFT code, 31 runs (127 to 307 atoms): 32 to 1,018 s each on one H200.", "PBEsol stresses of the perfect crystal, for its lattice, in the DFT code (8 atoms): 11 s on 16 vCPUs (AMD EPYC).", "PBEsol single point, with a search for lower electronic states, in the DFT code, 6 runs (128 to 307 atoms): 23 to 73 s each on one H200.", "RPBE stresses of the perfect crystal, for its lattice, in the DFT code (8 atoms): 11 s on 16 vCPUs (AMD EPYC).", "RPBE single point, with a search for lower electronic states, in the DFT code, 7 runs (127 to 307 atoms): 22 to 80 s each on one H200.", "r²SCAN relaxations of forms, paths and saddles in the DFT code, 6 runs (127 atoms): 234 to 643 s each on 8 vCPUs (AMD EPYC).", "r²SCAN single point, with a search for lower electronic states, in the DFT code, 5 runs (127 atoms): 47 to 69 s each on one H100.", "PBEsol single point, with a search for lower electronic states, in the DFT code, 2 runs (127 atoms): 22 s each on one H100.", "RPBE single point, with a search for lower electronic states, in the DFT code (127 atoms): 29 s on one H100."]}